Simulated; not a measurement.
{"film": "amorphous Ga–Zn oxide (Ga:Zn = 1:5)", "defect": "a doubly ionised oxygen vacancy", "series": "Oxygen vacancies in whole cells of amorphous In–Ga–Zn oxides, from film to film", "method": "Plane-wave PAW DFT in our DFT code, at the one k-point (¼, ¼, ¼) and at the film's own fixed lattice. r²SCAN found the structures, with the middle of a smooth cutoff at 330 eV in the searches and then at 540 eV. HSE06, DD-PBE0 and HISS are single points at those structures, at 510 eV. DD-PBE0 has 1/ε∞ = 0.288 of exact exchange, by the film's calculated ε∞, and HISS is a double range-separated hybrid. An even number of electrons was relaxed without spin, and then tested for a lower magnetic state in r²SCAN, but not in the hybrids. \"HSE06, relaxed\" has each structure converged again in HSE06. The search alone was at the k-point (½, ½, ½). A site is named by the metals about its O in the perfect film. A vacancy's site is the O's place that is left over when all O are matched to those by the least movement. The vacancy was relaxed at every O, and again with each near O halfway into it. Further starts came from a learned potential, which relaxed nine hard shakes at every O, and annealed the 16 lowest sites for 16 ps at up to 900 K. The neutral vacancy was relaxed at every O and about the lowest ionised forms, with metals drawn together, but had no anneal of its own, which may raise the level. A neutral form counts only if it keeps its electrons, though one that gives them to the conduction band may lie lower. A minimum or a hop wasn't kept if its atoms that move over 0.5 Å (16 or more, for a neutral form) form a chain across the cell, and so join their own images. A glass can relax for good when it's disturbed. So at low or limiting minima the defect was undone and the film relaxed, and any gain of over 0.05 eV was added back there, and at each minimum that is nearer to that film than to the first. That test can miss a gain, so a low site may still owe some of its depth to one. It can also find a gain that a form hadn't taken, which puts that form too high. A vacancy's O was put back in its own place and in other holes, 24 of them for the lowest sites. Hops between those minima were then tried in rounds, the likeliest to carry the flow first, by nudged elastic bands, and each saddle was converged and relaxed down both sides. It gets the lesser of their gains, and lies no lower than either. A converged elastic band also joins its own ends, at its top, and a low one that failed to was run longer, with twice the images. A band can step over a narrow saddle or a gain, or pass through a minimum or a hop that spans the cell, and so may join its ends too low. A minimum's chain across the cell was counted from the first film. But once the search had ended, up to two refused minima of charge +2 were tested further, if they lay over 0.05 eV under the lowest and had no chain as counted from a film that had relaxed for good. Each was kept if it stayed that low after more tests for a gain, and also after allowing for its change against plain vacancies in a cell four times as large. A gain that those tests found was also added back at any kept minimum that is nearer to its film than to every earlier one. The long-range barrier is the top of the lowest way that was found from a site to its own periodic image, over the cell's lowest site, without the zero-point energy. The diffusivity D is that of one defect in equilibrium on the whole periodic network, as the mean of three axes. The search aims at the lowest way in any direction, so D is often that of one channel, which repeats from cell to cell. Rates are from harmonic transition-state theory with quantum modes and no thermal expansion, times Skodje and Truhlar's tunnelling factor for a parabolic barrier. A prefactor is one saddle's rate divided by exp(−barrier/kT), so it includes the zero-point energy, which the barrier leaves out. Every method's rate has r²SCAN's prefactor, in which any other mode within 15 cm⁻¹ of zero counts as 15. The modes are the whole cell's, at the search's settings. A site's share of the time includes its vibrations' free energy, and a rate from the lowest site counts only for that site's share. Only the sites and saddles that matter most were converged at 540 eV, and have their own hybrids and modes. The rest keep the search's energies, moved as those moved on average, though a hybrid can reorder them by a few tenths of an eV. A linear fit of ours, of the hybrids' energies to interatomic distances, then picked any further minima of charge +2 that a hybrid might put under the lowest, and up to three of those were converged too. One was passed over if it lay in another relaxed film, or if its own or a neighbour's undoing showed a gain in r²SCAN, or by that fit one of over half its depth in a hybrid. No value is the fit's. It also picked saddles to converge, where their assumed heights made a hybrid's way across seem too low or too high. A step's free energy is never taken as lower than that of either end. Where unconverged minima more than halved D in that way, the weightiest were converged too. A missed hop would make D too low, and a missed deeper site too high. A real film also has rarer and deeper sites than one cell, and other defects that trap, so fewer defects should move more slowly there. A formation energy has the Fermi level at the same method's conduction edge, with the atoms at rest, counts O from ½O₂ and H from ½H₂, and has Kumagai and Oba's correction for a charge's images, as the mean over the cell's converged structures at that charge. The level is the Fermi level at which the lowest forms that were found at the two charges tie, wherever they lie in the cell. It's counted from that edge, so one in the gap is negative. D is the vacancy's, as the net flow of O that it carries, and not a tracer's. D at the edge is for the Fermi level at the conduction edge, if the ionised vacancy freely becomes the cell's lowest neutral one, which is assumed not to move. That one's hops would raise it, and a lower neutral form would lower it. It leaves out the charge +1, and the change in vibrations between those two. In, Ga and Zn count as bonded to O within 2.65, 2.35 and 2.5 Å, and to H within 2.45, 2.2 and 2.25. A bond to O is broken or made if it passes that by 0.15 Å on both sides.", "film's_making": "The film is modelled by 7 cubic, periodic and stoichiometric cells of 150 atoms, with no surface and no hydrogen of their own. A learned potential cooled each from a melt, at 30 K/ps from 1,900 to 700 K, at no pressure. Most compositions were cooled more slowly, but those like this one then tend to crystallise. 1 more of this film's cells was dropped for beginning to crystallise. r²SCAN relaxed the cells to zero pressure, though a cube keeps a shear stress of about 1 GPa, and aged them: it put a vacancy (neutral, and +2) or a proton at each O, or a hydride beside each metal atom, relaxed, undid that and relaxed again, and kept any form that was over 0.04 eV lower with no O–O or metal–metal bond. A wider search can still find lower ones. A sputtered or ALD film isn't made so, and its structure may differ.", "known_errors": "An ionised vacancy's change fills much of so small a cell, so one cell's figures are rough. In six cells of different compositions, r²SCAN's search went on with more starts at every O, about 65% more hops and a longer anneal at 1,000 K. That found a lower way across in three, by 0.10 to 0.32 eV, and moved the barrier by 0.13 eV (root mean square; 9%) and D at 300 °C by 0.9 of a decade. In 12 cells the lowest site and the two weightiest saddles were converged again in a cell eight times as large, in r²SCAN at the lower cutoff and with no new search. The heights of 19 saddles moved by 0.27 eV (root mean square; 19% of the mean barrier), and by up to 0.8, while 5 didn't converge. None of those cells was of lowered density. A minimum that is nearer to several relaxed films than to the first takes the greatest of their gains, which may be too much. At the search's own sites every method takes r²SCAN's gain, which the lowest has in about a third of the cells. Some of a site's depth in a hybrid may be a gain of the film's that r²SCAN lacks. The remaining tests were of single hops in such films. At the full cutoff and with opposite finite differences, 12 hops' r²SCAN prefactors moved by 0.08 of a decade (root mean square; 20%), but the harmonic approximation itself wasn't tested. At the same structures, 31 r²SCAN barriers differed in VASP by 0.05 eV (root mean square; 6%). Against the RPA at the same structures, 36 barriers of defects with H were on average 12% lower in r²SCAN, and 7 to 8% in HSE06 and DD-PBE0, while HISS's scattered by 12%. For 24 of bare vacancies, the root mean square difference was 5% in HSE06 and DD-PBE0, 10% in r²SCAN and 14% in HISS.", "lab_check": "We found no measured barrier or rate that is known to be this defect's, so these values are unchecked. Models of films' anneals and transistors' drift that were built on like calculations have missed their tests against measurements.", "cell": {"name": "cell 4", "atoms": "Ga12 Zn60 O78", "side_Å": 12.46, "film's_density_g/cm³": 5.27, "defects_per_cm³": "5e+20"}, "search": "568 relaxations and 630 tried hops gave 498 minima and 279 saddles that were kept. Of those, 5 sites and 13 tops were converged at 540 eV and kept, which in r²SCAN at 300 °C have 92% of the defect's time and 87% of the resistance. The main ones are given.", "lowest_sites": [{"site": "O 146 (Zn4)", "film's_change": {"furthest_move": "O by 1.29 Å", "move_over_0.5_Å": "6 O and 7 Zn", "bonds_broken": "7 Zn–O", "bonds_made": "6 Zn–O"}, "over_the_lowest_eV": {"r²SCAN": 0.0, "HSE06": 0.0, "DD-PBE0": 0.0, "HISS": 0.0, "HSE06, relaxed": 0.0}, "share_of_the_defect's_time_in_r²SCAN": {"100 °C": "57%", "400 °C": "34%"}}, {"site": "O 86 (Zn4)", "film's_change": {"furthest_move": "Zn by 1.77 Å", "move_over_0.5_Å": "6 Zn and 3 O", "bonds_broken": "4 Zn–O", "bonds_made": "7 Zn–O"}, "over_the_lowest_eV": {"r²SCAN": 0.07, "HSE06": 0.2, "DD-PBE0": 0.23, "HISS": 0.49, "HSE06, relaxed": 0.2}, "share_of_the_defect's_time_in_r²SCAN": {"100 °C": "25%", "400 °C": "16%"}}], "lowest_way_across_in_r²SCAN": {"sites": "O 139 (Zn4), O 117 (Zn4), O 127 (Zn4), O 72 (Zn4), O 86 (Zn4), O 141 (GaZn2), O 139 (Zn4)"}, "limiting_steps": [{"step": "the film rearranges about the defect", "top": "a saddle", "sites": ["GaZn2", "Zn4"], "O_moves_Å": 1.19, "film's_change": {"furthest_move": "O by 1.19 Å", "move_over_0.5_Å": "2 O, 1 Zn and 1 Ga", "bonds_broken": "1 Ga–O and 2 Zn–O", "bonds_made": "4 Zn–O"}, "moving_O's_metals": "Zn at 1.96 Å (4 O), Zn at 1.98 Å (4 O), Ga at 2.16 Å (5 O)", "atoms_within_3.5_Å_of_the_moving_O_xyz": "O 0.00 0.00 0.00; Zn 0.95 -0.19 -1.70; Zn -0.48 -0.49 1.86; Ga -0.54 2.09 0.05; Zn -0.90 -2.51 -0.39; O -2.12 0.45 1.74; O -1.88 1.70 -1.16; O 1.27 2.41 0.71; Zn -1.76 0.40 -2.55; O 2.30 -1.61 -1.66; O 0.70 -3.13 0.65; Zn 1.58 1.65 2.36; O 0.81 0.12 3.32; O -0.27 -0.55 -3.37; O 1.47 1.41 -2.81", "imaginary_wavenumber_cm⁻¹": 97, "over_the_lowest_site_eV": {"r²SCAN": 1.31, "HSE06": 1.51, "DD-PBE0": 1.56, "HISS": 1.76, "HSE06, relaxed": 1.5}, "prefactor_from_r²SCAN's_lowest_site_THz": {"100 °C": 130.0, "200 °C": 98.0, "300 °C": 82.0, "400 °C": 74.0}, "share_of_the_network's_resistance_in_r²SCAN": {"100 °C": "48%", "400 °C": "25%"}, "sets_the_barrier_in": ["r²SCAN"]}, {"step": "the film rearranges about the defect", "top": "a saddle", "sites": ["GaZn2"], "O_moves_Å": 0.46, "film's_change": {"furthest_move": "Ga by 1.13 Å", "move_over_0.5_Å": "1 Ga and 2 Zn", "bonds_broken": "1 Ga–O and 3 Zn–O", "bonds_made": "1 Ga–O and 1 Zn–O"}, "moving_O's_metals": "Ga at 1.92 Å (4 O), Zn at 1.93 Å (4 O), Zn at 1.96 Å (4 O)", "atoms_within_3.5_Å_of_the_moving_O_xyz": "O 0.00 0.00 0.00; Ga -0.18 0.39 1.87; Zn -1.55 -0.89 -0.71; Zn 1.45 -1.03 -0.82; Zn 0.37 1.91 -1.58; O -0.71 2.13 1.68; O 1.61 0.34 2.32; Ga 2.55 1.16 0.95; O 1.67 2.55 -0.14; O -1.47 -0.84 -2.67; O -3.00 0.56 -0.86; O 3.21 -0.07 -0.22; O 1.62 -0.95 -2.72; O 2.17 -2.52 0.30; O -2.40 -2.40 0.05", "imaginary_wavenumber_cm⁻¹": 50, "over_the_lowest_site_eV": {"r²SCAN": 1.37, "HSE06": 1.57, "DD-PBE0": 1.62, "HISS": 1.84, "HSE06, relaxed": 1.58}, "prefactor_from_r²SCAN's_lowest_site_THz": {"100 °C": 280.0, "200 °C": 200.0, "300 °C": 160.0, "400 °C": 150.0}, "share_of_the_network's_resistance_in_r²SCAN": {"100 °C": "11%", "400 °C": "12%"}}, {"step": "the film rearranges about the defect", "top": "a saddle", "sites": ["Zn4", "GaZn2"], "O_moves_Å": 1.43, "film's_change": {"furthest_move": "O by 1.43 Å", "move_over_0.5_Å": "3 O, 1 Ga and 2 Zn", "bonds_broken": "2 Ga–O and 1 Zn–O", "bonds_made": "2 Ga–O and 4 Zn–O"}, "moving_O's_metals": "Zn at 1.83 Å (3 O), Zn at 1.91 Å (4 O)", "atoms_within_3.5_Å_of_the_moving_O_xyz": "O 0.00 0.00 0.00; Zn -0.32 -0.67 1.67; Zn -0.13 1.82 -0.57; Ga -2.41 -0.39 -0.67; O -1.76 1.26 -1.76; Zn 2.45 0.05 1.61; O -2.69 0.82 0.83; Zn 2.51 1.03 -1.54; O 0.98 0.16 2.96; O -1.97 -2.26 -1.04; O 1.32 2.62 -1.73", "imaginary_wavenumber_cm⁻¹": 169, "over_the_lowest_site_eV": {"r²SCAN": 1.38, "HSE06": 1.58, "DD-PBE0": 1.63, "HISS": 1.9, "HSE06, relaxed": 1.58}, "prefactor_from_r²SCAN's_lowest_site_THz": {"100 °C": 240.0, "200 °C": 170.0, "300 °C": 140.0, "400 °C": 130.0}, "share_of_the_network's_resistance_in_r²SCAN": {"100 °C": "7%", "400 °C": "10%"}}, {"step": "one O shifts, by under 1.5 Å", "top": "a saddle", "sites": ["GaZn2"], "O_moves_Å": 0.66, "film's_change": {"furthest_move": "O by 0.66 Å", "move_over_0.5_Å": "1 O", "bonds_broken": "1 Zn–O", "bonds_made": "1 Zn–O"}, "moving_O's_metals": "Zn at 1.95 Å (3 O), Zn at 1.97 Å (4 O), Zn at 2.09 Å (4 O)", "atoms_within_3.5_Å_of_the_moving_O_xyz": "O 0.00 0.00 0.00; Zn -1.56 -0.01 -1.17; Zn -0.07 -0.60 1.88; Zn 1.96 0.20 -0.68; Zn -0.89 2.22 0.82; Zn 0.31 -2.40 -0.76; O 1.75 -1.56 -1.73; O 1.74 0.28 2.41; O -2.99 -0.57 0.02; O 1.74 1.20 -2.41; O -0.31 3.10 -0.80; O -1.56 0.14 2.85; O -1.30 -2.66 -1.74", "imaginary_wavenumber_cm⁻¹": 109, "over_the_lowest_site_eV": {"r²SCAN": 1.32, "HSE06": 1.49, "DD-PBE0": 1.53, "HISS": 1.71, "HSE06, relaxed": 1.49}, "prefactor_from_r²SCAN's_lowest_site_THz": {"100 °C": 43.0, "200 °C": 33.0, "300 °C": 29.0, "400 °C": 27.0}, "share_of_the_network's_resistance_in_r²SCAN": {"100 °C": "2%", "400 °C": "1%"}, "sets_the_barrier_in": ["HSE06", "DD-PBE0", "HISS", "HSE06, relaxed"]}], "long-range_barrier_eV": {"r²SCAN": 1.31, "HSE06": 1.49, "DD-PBE0": 1.53, "HISS": 1.71, "HSE06, relaxed": 1.49}, "its_range_across_methods": {"eV": 0.4, "percent_of_their_mean": 27}, "that_barrier_plus_the_lowest_site's_formation_energy_eV": {"r²SCAN": 4.11, "HSE06": 4.58, "DD-PBE0": 5.6, "HISS": 5.76, "HSE06, relaxed": 4.65}, "plainly_relaxed_vacancies_over_the_lowest_site_in_r²SCAN_eV": {"least": 0.18, "median": 1.51}, "level_(+2/0)_between_the_lowest_forms,_from_the_conduction_edge_eV": {"r²SCAN": 0.1, "HSE06": -0.12, "DD-PBE0": -0.57, "HISS": -0.42, "HSE06, relaxed": -0.14}, "diffusivity": {"100 °C": {"log10_of_D_in_cm²/s": {"r²SCAN": -17.9, "HSE06": -20.3, "DD-PBE0": -20.9, "HISS": -23.5, "HSE06, relaxed": -20.3}, "range_in_decades": 5.6, "log10_of_D_at_the_edge": {"r²SCAN": -17.9, "HSE06": -23.3, "DD-PBE0": -36.3, "HISS": -34.6, "HSE06, relaxed": -24.0}}, "200 °C": {"log10_of_D_in_cm²/s": {"r²SCAN": -14.3, "HSE06": -16.1, "DD-PBE0": -16.6, "HISS": -18.6, "HSE06, relaxed": -16.1}, "range_in_decades": 4.3, "log10_of_D_at_the_edge": {"r²SCAN": -14.3, "HSE06": -18.5, "DD-PBE0": -28.7, "HISS": -27.3, "HSE06, relaxed": -19.0}}, "300 °C": {"log10_of_D_in_cm²/s": {"HSE06": -13.4, "DD-PBE0": -13.9, "HISS": -15.5, "HSE06, relaxed": -13.5}, "range_in_decades": 3.5}, "400 °C": {"log10_of_D_in_cm²/s": {"r²SCAN": -10.4, "HSE06": -11.6, "DD-PBE0": -11.9, "HISS": -13.3, "HSE06, relaxed": -11.6}, "range_in_decades": 2.9, "log10_of_D_at_the_edge": {"r²SCAN": -10.4, "HSE06": -13.0, "DD-PBE0": -20.2, "HISS": -19.2, "HSE06, relaxed": -13.4}}}, "Arrhenius_fit_of_D": {"activation_energy_eV": {"r²SCAN": 1.24, "HSE06": 1.45, "DD-PBE0": 1.5, "HISS": 1.7, "HSE06, relaxed": 1.44}, "log10_of_D0_in_cm²/s": {"r²SCAN": -1.1, "HSE06": -0.7, "DD-PBE0": -0.7, "HISS": -0.6, "HSE06, relaxed": -0.8}}, "notes": ["The defect was undone at 56 minima of charge +2, and gains of up to 0.46 eV were added back at 35 of all 498."], "run_times": ["rough r²SCAN relaxations of a search, in our DFT code, 105 runs (150 atoms): 7 to 23 s each on one H200.", "rough r²SCAN searches for saddles, from guesses or nudged elastic bands, with their descents, in our DFT code, 89 runs (149 atoms): 15 to 130 s each on one H200.", "rough r²SCAN relaxations of a search, in our DFT code (150 atoms): 16 s on one H100.", "rough r²SCAN searches for saddles, from guesses or nudged elastic bands, with their descents, in our DFT code (149 atoms): 38 s on one H100.", "rough r²SCAN searches for saddles, from guesses or nudged elastic bands, with their descents, in our DFT code, 360 runs (149 atoms): 66 to 3,740 s each on 4 vCPUs (AMD EPYC, Intel Xeon).", "rough r²SCAN nudged elastic bands with twice the images, and their saddles and descents, in our DFT code (149 atoms): 492 s on 8 vCPUs (AMD EPYC).", "rough r²SCAN relaxations of a search, in our DFT code, 70 runs (150 atoms): 68 to 1,969 s each on 4 vCPUs (AMD EPYC, Intel Xeon).", "r²SCAN relaxation and single point, in our DFT code, 5 runs (149 atoms): 128 to 438 s each on 8 vCPUs (AMD EPYC, Intel Xeon).", "single points in HSE06, DD-PBE0, HISS, with the search for lower states, in our DFT code, 18 runs (149 atoms): 36 to 60 s each on one H100.", "HSE06 relaxation and single point, in our DFT code, 5 runs (149 atoms): 20 to 28 s each on one H100.", "the whole cell's rough r²SCAN force constants, by finite differences, in our DFT code, 11 runs (149 atoms): 98 to 141 s each on one H100.", "the whole cell's rough r²SCAN force constants, by finite differences, in our DFT code, 7 runs (149 atoms): 4,503 to 15,056 s each on 4 vCPUs (AMD EPYC, Intel Xeon).", "r²SCAN saddle search and single point, in our DFT code, 13 runs (149 atoms): 164 to 611 s each on 8 vCPUs (AMD EPYC, Intel Xeon).", "HSE06 saddle search and single point, in our DFT code, 13 runs (149 atoms): 23 to 39 s each on one H100.", "the molecule O₂ in each method, in our DFT code (2 atoms): 270 s on 8 vCPUs (AMD EPYC)."]}